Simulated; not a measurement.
{"property": "energy of slip along a plane", "host": "GaP", "host_structure": "zinc-blende", "slip": "slip by 1/2[1 -1 0] on (1 1 1), in the shuffle set", "condition": "−2% of biaxial strain", "series": ["The slip by 1/2[1 -1 0] on (1 1 1), in the shuffle set in zinc-blende GaP, by biaxial strain"], "definition": "It's the generalised stacking-fault energy: the excess over the perfect crystal, for each unit of area, as the crystal above a plane slips on that below. Its highest value is the unstable fault energy, and isn't a dislocation's Peierls barrier. On the straight path the atoms and the cell relax only along the normal. Its second half mirrors its first. On the free path they also relax sideways, at right angles to the vector. No atom relaxes along the vector, and the plane keeps its smallest cell, so a lower route may exist. The strain lies in the fault's plane, and the crystal is free along the normal.", "method": "r²SCAN, with plane waves and PAW, in a leaning periodic cell of 14 atoms with no vacuum, and one slip plane in its 22 Å. The learned potential PET-MAD mapped 143 shifts, up to 1.4 Å to either side of the straight path, in the unstrained neutral crystal. Its lowest route gave the free path's starts. The plane waves faded out smoothly about a cutoff of 360 eV, with Gaussian smearing of 0.05 eV, and energies are taken to zero width. It was relaxed on 7×7×1 k-points, and its energy is on 12×12×1. The DFT code's search for lower electronic states ran on each final structure, and included magnetic ones. HSE06, PBEsol and LDA repeated the highest points as single points on r²SCAN's structures, at 300, 300 and 300 eV. The structures were scaled by 0.998 for PBEsol and 0.989 for LDA, which brings the pure host to that functional's own volume. HSE06 took the coarser mesh, and its energies add r²SCAN's change from that to the finer one. There is no spin–orbit coupling, and no vibration or temperature. Neighbours are listed out to 2.88 Å, or to 1.22 times the nearest one's distance if that is more.", "known_errors": "The energy of slip hasn't been checked against measurements. Cells half as long again moved six curves' tops by 0.3% on average. A search on a wider grid, with about four times the points, found no lower unbroken path for any of 20 curves drawn at random. The effect of strain or of carriers hasn't been checked against measurements.", "geometry_r2SCAN": {"vector_in_the_printed_cells_ang": [1.889, -3.272, 0.0], "its_length_ang": 3.778, "gap_between_the_atomic_planes_ang": 2.356}, "straight_path": {"highest_energy_mJ_per_m2": {"r2SCAN": 1545, "HSE06": 1532, "PBEsol": 1328, "LDA": 1382}, "agreement": "The methods agree on the sign. They span 217, or 15% of their mean size.", "its_share_of_the_vector": 0.5, "steepest_slope_r2SCAN_GPa": 13.71, "curve_r2SCAN": {"share_of_the_vector": [0.071, 0.143, 0.214, 0.286, 0.357, 0.429, 0.5], "energy_mJ_per_m2": [46.7, 188, 422, 741, 1107, 1420, 1545], "restoring_stress_GPa": [3.47, 6.98, 10.37, 13.06, 13.4, 8.86, 0.0], "expansion_along_the_normal_ang": [0.0, 0.0, -0.01, -0.01, 0.0, 0.03, 0.04], "gap_on_the_mesh_eV": [1.61, 1.42, 1.18, 0.88, 0.56, 0.34, 0.4], "shortest_distance_across_the_plane_ang": ["Ga–P 2.36", "Ga–P 2.39", "Ga–P 2.42", "Ga–P 2.49", "Ga–P 2.60", "Ga–P 2.75", "Ga–P 2.92"]}, "at_the_highest_point_r2SCAN": {"on_the_coarser_mesh_mJ_per_m2": 1564, "nearest_inequivalent_atoms": [{"element": "Ga", "height_ang": -4.35, "neighbours_ang": "3 P at 2.330, 1 P at 2.370", "bader_charge_e": 0.9}, {"element": "P", "height_ang": -1.98, "neighbours_ang": "3 Ga at 2.348, 1 Ga at 2.370", "bader_charge_e": -0.86}, {"element": "Ga", "height_ang": -1.11, "neighbours_ang": "3 P at 2.348", "bader_charge_e": 0.94}, {"element": "P", "height_ang": 1.11, "neighbours_ang": "3 Ga at 2.364", "bader_charge_e": -0.98}, {"element": "Ga", "height_ang": 2.02, "neighbours_ang": "4 P at 2.364", "bader_charge_e": 0.9}, {"element": "P", "height_ang": 4.39, "neighbours_ang": "3 Ga at 2.328, 1 Ga at 2.363", "bader_charge_e": -0.91}], "cell_ang": [[3.778, 0.0, 0.0], [1.889, 3.272, 0.0], [-0.945, -0.545, 22.266]], "atoms_ang": ["P 0.000 0.000 1.161", "Ga 1.889 1.091 1.978", "P 1.889 1.091 4.339", "Ga 3.778 2.181 5.158", "P 3.778 2.181 7.528", "Ga 0.000 0.000 8.398", "P 2.834 1.636 10.622", "Ga 4.723 2.727 11.532", "P 4.723 2.727 13.895", "Ga 0.945 0.545 14.709", "P 0.945 0.545 17.071", "Ga 2.834 1.636 17.889", "P 2.834 1.636 20.249", "Ga 4.723 2.727 21.066"]}}, "free_path": {"highest_energy_mJ_per_m2": {"r2SCAN": 1424, "HSE06": 1414, "PBEsol": 1206, "LDA": 1254}, "agreement": "The methods agree on the sign. They span 218, or 16% of their mean size.", "its_share_of_the_vector": 0.5, "curve_r2SCAN": {"share_of_the_vector": [0.071, 0.143, 0.214, 0.286, 0.357, 0.429, 0.5, 0.571, 0.643, 0.714, 0.786, 0.857, 0.929], "energy_mJ_per_m2": [46.7, 187, 416, 721, 1056, 1324, 1424, 1324, 1056, 721, 416, 187, 46.7], "restoring_stress_GPa": [3.46, 6.88, 10.06, 12.29, 11.92, 7.25, 0.0, -7.25, -11.92, -12.28, -10.06, -6.88, -3.46], "expansion_along_the_normal_ang": [0.01, 0.0, -0.01, -0.02, -0.03, -0.03, -0.04, -0.03, -0.03, -0.02, -0.01, 0.0, 0.01], "move_to_the_side_ang": [-0.02, -0.05, -0.11, -0.2, -0.31, -0.45, -0.51, -0.45, -0.31, -0.2, -0.11, -0.05, -0.02], "gap_on_the_mesh_eV": [1.61, 1.41, 1.14, 0.81, 0.48, 0.3, 0.4, 0.3, 0.48, 0.81, 1.14, 1.41, 1.61], "shortest_distance_across_the_plane_ang": ["Ga–P 2.36", "Ga–P 2.38", "Ga–P 2.42", "Ga–P 2.49", "Ga–P 2.58", "Ga–P 2.72", "Ga–P 2.89", "Ga–P 2.72", "Ga–P 2.58", "Ga–P 2.49", "Ga–P 2.42", "Ga–P 2.38", "Ga–P 2.36"]}, "at_the_highest_point_r2SCAN": {"on_the_coarser_mesh_mJ_per_m2": 1444, "nearest_inequivalent_atoms": [{"element": "Ga", "height_ang": -4.3, "neighbours_ang": "2 P at 2.329, 1 P at 2.334, 1 P at 2.367", "bader_charge_e": 0.9}, {"element": "P", "height_ang": -1.94, "neighbours_ang": "1 Ga at 2.311, 3 Ga at 2.365", "bader_charge_e": -0.87}, {"element": "Ga", "height_ang": -1.08, "neighbours_ang": "1 P at 2.311, 2 P at 2.364", "bader_charge_e": 0.94}, {"element": "P", "height_ang": 1.08, "neighbours_ang": "1 Ga at 2.332, 2 Ga at 2.386", "bader_charge_e": -0.98}, {"element": "Ga", "height_ang": 2.0, "neighbours_ang": "1 P at 2.332, 1 P at 2.359, 2 P at 2.386", "bader_charge_e": 0.91}, {"element": "P", "height_ang": 4.36, "neighbours_ang": "3 Ga at 2.329, 1 Ga at 2.359", "bader_charge_e": -0.91}], "cell_ang": [[3.778, 0.0, 0.0], [1.889, 3.272, 0.0], [-1.389, -0.802, 22.193]], "atoms_ang": ["P 0.141 0.081 1.201", "Ga 2.030 1.172 2.018", "P 2.043 1.179 4.378", "Ga 3.935 2.272 5.199", "P 3.785 2.185 7.559", "Ga -0.026 -0.015 8.424", "P 2.520 1.455 10.583", "Ga 4.375 2.526 11.504", "P 4.421 2.552 13.863", "Ga 0.642 0.371 14.678", "P 0.642 0.371 17.039", "Ga 2.531 1.461 17.857", "P 2.532 1.462 20.216", "Ga 4.420 2.552 21.034"]}}, "perfect_crystal_r2SCAN": {"space_group": "F-43m (216)", "unstrained_cell_to_which_the_indices_refer": {"a_ang": 5.452, "b_ang": 5.452, "c_ang": 5.452, "alpha": 90.0, "beta": 90.0, "gamma": 90.0}, "bulk_modulus_at_fixed_shape_and_sites_GPa": 88, "unstrained_gap_eV": 1.85, "stress_xx_yy_zz_GPa_tension_positive": [-4.5, -4.5, 0.0], "atoms": [{"element": "P", "neighbours_ang": "3 Ga at 2.330, 1 Ga at 2.356", "bader_charge_e": -0.92}, {"element": "Ga", "neighbours_ang": "3 P at 2.330, 1 P at 2.356", "bader_charge_e": 0.92}]}, "run_times": ["r²SCAN relaxation of the perfect crystal, in the DFT code (2 atoms): 7 s on 8 vCPUs (AMD EPYC).", "a search of paths of slip on the learned potential PET-MAD (8 atoms): 24 s on 16 vCPUs (AMD EPYC).", "r²SCAN single points of the perfect crystal, in the DFT code (14 atoms): 36 s on 8 vCPUs (AMD EPYC).", "r²SCAN relaxations and single points along a slip, in the DFT code, 3 runs (14 atoms): 43 to 869 s each on 16 vCPUs (AMD EPYC, Intel Xeon 6975P-C, Intel Xeon Platinum 8488C).", "HSE06 single points on r²SCAN's structures, in the DFT code (14 atoms): 139 s on 16 vCPUs (Intel Xeon).", "PBEsol search for the perfect crystal's volume, in the DFT code (2 atoms): 5 s on 8 vCPUs (AMD EPYC).", "PBEsol single points on r²SCAN's structures, in the DFT code (14 atoms): 21 s on 16 vCPUs (AMD EPYC).", "LDA search for the perfect crystal's volume, in the DFT code (2 atoms): 5 s on 8 vCPUs (AMD EPYC).", "LDA single points on r²SCAN's structures, in the DFT code (14 atoms): 32 s on 16 vCPUs (Intel Xeon)."]}